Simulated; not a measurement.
{"material": "amorphous La₅₁Si₃₆Al₁₃ oxynitride with 20% N", "family": "silicate, aluminate and oxynitride glasses", "design": {"Al": 13, "Mg": 0, "Sr": 0, "La": 51, "Y": 0, "Sc": 0, "Ta": 0, "Ti": 0, "nitrogen": 20}, "nominal_atomic_percent": {"La": 20.18, "Si": 14.24, "Al": 5.14, "O": 48.34, "N": 12.09}, "method": "One small cell of this glass, which a learned potential quenched from the melt. r²SCAN in the DFT code relaxed the atoms without spin, in a cell whose volume the potential had set, and HSE06 was run on the result. A gap lies between a cell's highest filled and lowest empty levels at Γ, so tail and defect states count. The formation energy is from the elements' crystals and O₂ and N₂ molecules, with no correction. The quench is many orders of magnitude faster than any real melt's, and the glass has no hydrogen or pores, so a deposited film may be denser or lighter. This composition may crystallise, unmix or lose nitrogen when it is really melted.", "check_against_measurements": "None of these values has been checked against measurements.", "atoms_in_the_cell": {"Al": 4, "La": 16, "N": 10, "O": 39, "Si": 12}, "shows_crystalline_order": false, "formation_energy_ev_per_atom": -2.953, "r2scan_gap_ev": 3.472, "hse06_gap_ev": 4.586, "relaxation": {"converged": true, "steps": 8, "energy_change_ev": -0.175, "largest_force_left_ev_per_angstrom": 0.02}, "structure_from_the_learned_potential": {"cubic_cell_side_angstrom": 10.583, "positions_angstrom": {"Al": [[9.491, 3.518, 5.64], [5.777, 1.002, 7.633], [1.095, 2.491, 4.296], [7.896, 9.307, 7.043]], "La": [[8.785, 6.367, 7.281], [9.306, 0.977, 8.897], [5.621, 7.999, 4.972], [5.556, 6.782, 8.957], [2.638, 0.144, 5.833], [2.123, 9.211, 9.829], [9.1, 8.436, 0.108], [5.021, 0.237, 0.868], [1.408, 5.907, 3.269], [6.728, 1.274, 4.662], [9.997, 9.597, 4.192], [4.425, 4.379, 6.011], [1.129, 1.435, 1.227], [1.25, 3.843, 7.992], [5.996, 5.135, 2.779], [8.992, 4.259, 10.469]], "N": [[9.399, 8.915, 8.197], [5.374, 3.162, 3.977], [8.982, 2.144, 1.473], [3.379, 3.584, 9.934], [4.695, 5.831, 0.632], [8.83, 3.859, 7.293], [2.647, 6.64, 9.079], [0.437, 3.466, 2.885], [8.745, 2.457, 4.355], [1.803, 8.558, 7.314]], "O": [[3.182, 7.486, 2.2], [2.804, 0.911, 10.103], [0.697, 7.6, 0.224], [5.037, 1.335, 9.181], [7.478, 6.383, 4.294], [1.889, 5.371, 0.746], [7.941, 6.463, 9.755], [7.765, 9.638, 5.283], [3.795, 9.461, 3.999], [9.72, 5.199, 4.965], [7.302, 0.192, 7.781], [0.215, 10.458, 6.496], [0.167, 10.405, 10.329], [2.837, 2.887, 4.476], [10.102, 7.889, 5.915], [4.917, 0.249, 6.305], [6.923, 7.84, 7.162], [1.155, 0.77, 3.941], [4.217, 7.214, 6.993], [9.138, 9.997, 2.087], [3.017, 2.164, 7.657], [0.101, 5.585, 9.251], [8.54, 4.607, 2.602], [6.343, 4.976, 7.627], [2.473, 9.884, 1.628], [4.667, 5.922, 4.477], [7.423, 3.033, 9.334], [6.785, 0.673, 2.36], [3.473, 4.163, 2.227], [2.17, 5.678, 6.532], [9.832, 6.877, 2.897], [3.748, 1.617, 2.208], [7.78, 0.057, 0.025], [4.582, 8.534, 0.111], [0.56, 2.944, 5.914], [0.088, 2.756, 9.697], [5.791, 7.667, 2.358], [6.282, 2.57, 6.911], [1.404, 8.375, 3.718]], "Si": [[2.623, 7.026, 7.404], [3.427, 4.672, 0.604], [8.198, 0.639, 1.512], [0.131, 8.907, 7.072], [7.24, 3.596, 7.814], [8.889, 5.876, 3.719], [9.349, 3.052, 2.882], [2.693, 8.932, 2.919], [4.59, 7.393, 1.314], [1.338, 6.299, 10.061], [3.914, 2.857, 3.209], [3.548, 2.088, 9.225]]}}, "structure_relaxed_by_dft": {"cubic_cell_side_angstrom": 10.583, "positions_angstrom": {"Al": [[9.467, 3.481, 5.658], [5.783, 0.975, 7.636], [1.096, 2.504, 4.289], [7.906, 9.314, 7.039]], "La": [[8.805, 6.373, 7.307], [9.279, 0.966, 8.942], [5.674, 8.044, 4.98], [5.545, 6.783, 8.934], [2.625, 0.064, 5.858], [2.117, 9.2, 9.857], [9.077, 8.426, 0.122], [4.943, 0.267, 0.925], [1.459, 5.852, 3.369], [6.689, 1.281, 4.67], [9.987, 9.593, 4.201], [4.443, 4.384, 6.009], [1.108, 1.477, 1.218], [1.251, 3.806, 7.978], [5.991, 5.164, 2.764], [9.018, 4.275, 10.492]], "N": [[9.398, 8.894, 8.208], [5.344, 3.205, 4.006], [8.982, 2.088, 1.475], [3.45, 3.572, 9.908], [4.725, 5.862, 0.596], [8.83, 3.82, 7.317], [2.634, 6.667, 9.04], [0.395, 3.439, 2.868], [8.731, 2.423, 4.366], [1.81, 8.597, 7.299]], "O": [[3.207, 7.486, 2.186], [2.797, 0.923, 10.093], [0.683, 7.576, 0.189], [5.045, 1.285, 9.189], [7.535, 6.42, 4.245], [1.903, 5.342, 0.689], [7.938, 6.465, 9.767], [7.768, 9.654, 5.28], [3.836, 9.446, 3.987], [9.732, 5.155, 4.956], [7.323, 0.202, 7.768], [0.172, 10.456, 6.484], [0.149, 10.39, 10.355], [2.77, 3.123, 4.427], [10.113, 7.887, 5.931], [4.934, 0.207, 6.315], [6.931, 7.849, 7.156], [1.196, 0.782, 3.973], [4.214, 7.265, 6.968], [9.048, 9.964, 2.13], [3.017, 2.128, 7.66], [0.108, 5.559, 9.219], [8.486, 4.561, 2.605], [6.368, 4.994, 7.602], [2.504, 9.894, 1.654], [4.714, 5.967, 4.495], [7.39, 3.104, 9.378], [6.728, 0.691, 2.361], [3.546, 4.212, 2.181], [2.148, 5.722, 6.489], [9.92, 6.743, 2.853], [3.674, 1.651, 2.29], [7.722, 0.027, 0.04], [4.6, 8.559, 0.097], [0.551, 2.928, 5.91], [0.102, 2.737, 9.71], [5.816, 7.678, 2.324], [6.262, 2.567, 6.949], [1.449, 8.365, 3.754]], "Si": [[2.621, 7.056, 7.366], [3.466, 4.696, 0.551], [8.146, 0.609, 1.521], [0.125, 8.918, 7.082], [7.236, 3.6, 7.83], [8.918, 5.816, 3.704], [9.309, 3.012, 2.882], [2.716, 8.917, 2.925], [4.608, 7.412, 1.291], [1.337, 6.288, 10.027], [3.889, 2.933, 3.221], [3.577, 2.066, 9.21]]}}, "run_times": ["a learned potential's quench at 7 K/ps in LAMMPS, 4 melts to a run, 4 runs (397 to 399 atoms): 3,474 to 3,510 s each on 4 vCPUs (AMD EPYC).", "a learned potential's quench of 6 small cells in LAMMPS (81 atoms): 161 s on 4 vCPUs (AMD EPYC).", "r²SCAN relaxation, 6 runs (81 to 83 atoms): 37 to 197 s each on 16 vCPUs (AMD EPYC, Intel Xeon).", "r²SCAN single point, 6 runs (81 to 83 atoms): 6 to 12 s each on 16 vCPUs (AMD EPYC, Intel Xeon).", "HSE06 single point, 6 runs (81 to 83 atoms): 14 to 26 s each on 16 vCPUs (AMD EPYC)."]}